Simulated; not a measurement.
{"material": "F-43m InSb(100) on R-3m CuAlO₂(01-12)", "family": "junctions of semiconductors and insulators", "design": {"substrate": "CuAlO2", "film": "InSb", "fit": 1}, "method": "One abrupt interface between two stoichiometric slabs in vacuum, at 0 K, with the film strained to the substrate. Indices are on the axes of each space group's standard setting. Each crystal was relaxed beforehand in r²SCAN+rVV10 in VASP. The learned potential PET-MAD ranked its faces and endings, and with D3 chose the arrangement, and but for magnetic metals and some other magnets set the film's thinning and inner displacements and each slab's far face, which DFT holds as they are. r²SCAN+rVV10 in our DFT code (PAW, 480 eV, dipole correction) relaxed up to 6 Å on each side of the interface, and the same atoms of each slab alone, for up to three pairs of endings. The values are those of the pair with the highest work of separation less the cost of its two cuts, which is the potential's less what the bare slabs gain in DFT. Band edges are those of the unstrained bulk crystals in HSE06, plus any spin–orbit shift from r²SCAN in VASP, lined up by the atoms' potentials in each slab's middle, and followed to the interface along any field there.", "check_against_measurements": {"summary": "The valence offsets were compared with published measurements on 103 pairs, whatever face was measured, and the conduction offsets on 40, many of them derived from measured gaps. They were 0.91 and 0.93 eV off (root mean square). Half of the valence offsets were within 0.38 eV, but 19 missed by over 1 eV, and the worst by 3.9 eV. Sorted afterwards, those with a face that is said to be made neutral by a partly filled plane, or with a warning of a field, did no better than predicting no change, and those with a gap of over 6 eV were about 1.2 eV off. The work and the dipole are unchecked. About a fifth of the library was added after this comparison: most of its magnets, ordered alloys and semimetals, every crystal of over 24 atoms, and those with Pr, Nd or a noble gas.", "properties": {"valence offset": {"bar": "missed, with a mean error in a change of 0.92 eV, against a bar of 0.35 and 1.76 for predicting no change", "least_change_taken_as_resolved": "0.95 eV"}, "conduction offset": {"bar": "missed, with a mean error in a change of 0.70 eV, against a bar of 0.35 and 1.42 for predicting no change", "least_change_taken_as_resolved": "0.95 eV"}}}, "known_limit": "Our DFT code often warns that a k-mesh, which is shifted off Γ, lacks the crystal's symmetry. For 107 bulk crystals with that warning, the HSE06 gaps were within 0.1 eV of VASP's. Its effect on the slabs is untested.", "warnings": ["Nothing tests how far the two crystals would react in time, or whether this interface could be grown. Other faces, endings or oxygen contents can give very different values."], "caution": "Some of these results are doubtful; see the notes after them.", "substrate": {"formula": "CuAlO2", "space_group": "R-3m", "lattice_lengths_A": [2.834, 2.834, 16.945], "face": "(01-12)", "cells_in_the_ending": 1, "outer_planes_before_relaxing": "O, CuAl at 0.5 Å, O at 1.0 Å, O at 2.4 Å", "on_the_relaxed_bare_face": "each element's outermost atom lies at a depth of 0.0 Å for O, 0.5 Å for Cu and 0.6 Å for Al", "hse06_gap_eV": 3.5, "r2scan_rvv10_gap_without_spin_orbit_coupling_eV": 2.24, "spin_orbit_coupling_included": true, "bare_ionisation_energy_eV": 5.93, "bare_electron_affinity_eV": 2.43}, "film": {"formula": "InSb", "space_group": "F-43m", "lattice_lengths_A": [6.528, 6.528, 6.528], "face": "(100)", "cells_in_the_ending": 2, "outer_planes_before_relaxing": "In, Sb₂ at 1.6 Å", "on_the_relaxed_bare_face": "each element's outermost atom lies at a depth of 0.0 Å for In and 0.2 Å for Sb", "note": "The lattice lengths are the unstrained crystal's, and the bare levels the strained film's.", "hse06_gap_eV": 0.09, "r2scan_rvv10_gap_without_spin_orbit_coupling_eV": 0.09, "spin_orbit_coupling_included": true, "bare_ionisation_energy_eV": 4.32, "bare_electron_affinity_eV": 4.23}, "fit": "4 cells of InSb(100) on 5 of CuAlO₂(01-12), with [010] along [20-2-1], in 83.3 Å² and 216 atoms; the film is strained by +0.7% and −2.9% in the plane and +1.3% along its normal", "values": {"valence_offset_eV": 2.03, "conduction_offset_eV": -1.38, "work_of_separation_J_per_m2": 0.47, "shortest_distance_across_A": 2.33, "interface_dipole_eV": 0.42, "alignment": "straddling (type I), with the lower conduction edge in InSb and the higher valence edge in InSb"}, "standard_errors": {}, "definitions": {"valence_offset_eV": "The film's valence edge less the substrate's.", "conduction_offset_eV": "The film's conduction edge less the substrate's.", "work_of_separation_J_per_m2": "The energy to part the interface into two relaxed slabs, with the film still strained.", "shortest_distance_across_A": "The shortest distance between an atom of the substrate and one of the film.", "interface_dipole_eV": "How far joining raises the film's levels against the substrate's, from where a common vacuum level puts them."}, "search": ["the learned potential PET-MAD, with D3's dispersion, relaxed 32 placings of 2 pairs of endings, and has a work of separation of 0.45 J/m² for this one", "CuAlO₂ ends, before relaxing and in one cell of its face, in O, CuAl at 0.5 Å, O at 1.0 Å, O at 2.4 Å", "InSb(100) is made neutral by a partly filled outer plane, and ends, before relaxing and in 2 cells of its face, in In, Sb₂ at 1.6 Å"], "other_endings": ["in the same DFT with InSb ending in Sb, In₂ at 1.6 Å, which ranks 0.24 J/m² behind: valence offset +1.80 eV, conduction offset −1.61 eV, dipole +0.42 eV and work of separation 0.52 J/m², with a bare ionisation energy of 4.55 eV for InSb and In–O nearest across (its joined cell's furthest atom, of Sb, moved 3.25 Å; less sure, for next to no gap in the joined cell, a rearranged joined cell and a rearranged bare slab)"], "bonding": "shortest distance across 2.33 Å (In–O, the film's atom first); contacts within 1.17 times their covalent radii and 0.7 Å of both atoms' shortest: In–O 1.2 per nm² at 2.33 Å, In–Cu 1.2 per nm² at 2.97 Å, Sb–Cu 1.2 per nm² at 3.00 Å", "structure": {"cell_A": [[2.834, 5.881, 0.0], [-11.337, 5.881, 0.0], [0.0, 0.0, 53.76]], "symbols": "O Cu Al O O Cu Al O O Cu Al O O Cu Al O O Cu Al O O Cu Al O O Cu Al O O Cu Al O O Cu Al O O Cu Al O O Cu Al O O Cu Al O O Cu Al O O Cu Al O O Cu Al O O Cu Al O O Cu Al O O Cu Al O O Cu Al O O Cu Al O O Cu Al O O Cu Al O O Cu Al O O Cu Al O O Cu Al O O Cu Al O O Cu Al O O Cu Al O O Cu Al O O Cu Al O O Cu Al O O Cu Al O O Cu Al O O Cu Al O O Cu Al O O Cu Al O O Cu Al O O Cu Al O O Cu Al O O Cu Al O In Sb Sb In In Sb Sb In In Sb Sb In In Sb Sb In In Sb Sb In In Sb Sb In In Sb Sb In In Sb Sb In In Sb Sb In In Sb Sb In In Sb Sb In In Sb Sb In In Sb Sb In In Sb Sb In", "substrate_atoms": 160, "positions_from_the_learned_potential_A": [[-7.09, 8.7, 6.8], [-7.09, 6.91, 7.29], [-8.5, 9.67, 7.36], [-7.09, 10.97, 7.71], [-8.5, 9.42, 9.2], [-8.5, 7.63, 9.67], [-7.09, 10.59, 9.64], [-8.5, 11.73, 10.15], [-7.09, 10.14, 11.49], [-7.09, 8.35, 12.0], [-8.5, 11.29, 12.0], [-7.09, 6.56, 12.52], [-8.5, 10.82, 13.84], [-8.5, 9.03, 14.36], [-7.09, 6.09, 14.36], [-8.5, 7.24, 14.88], [-9.92, 5.62, 16.2], [-7.09, 9.71, 16.72], [-8.5, 6.77, 16.72], [-7.09, 7.92, 17.24], [-8.5, 6.3, 18.56], [-8.5, 10.4, 19.08], [-7.09, 7.45, 19.08], [-8.5, 8.61, 19.59], [-7.09, 7.01, 20.94], [-9.91, 5.23, 21.4], [-8.51, 8.17, 21.44], [-7.08, 9.33, 21.88], [-8.49, 7.81, 23.36], [-8.48, 5.99, 23.76], [-7.09, 9.09, 23.72], [-8.49, 10.09, 24.26], [-4.25, 8.7, 6.8], [-4.25, 6.91, 7.29], [-5.67, 9.67, 7.36], [-7.09, 5.09, 7.71], [-5.67, 9.42, 9.2], [-5.67, 7.63, 9.67], [-7.09, 4.71, 9.64], [-8.5, 5.85, 10.15], [-7.09, 4.25, 11.49], [-4.25, 8.35, 12.0], [-8.5, 5.41, 12.0], [-4.25, 6.56, 12.52], [-8.5, 4.94, 13.84], [-5.67, 9.03, 14.36], [-4.25, 6.09, 14.36], [-5.67, 7.24, 14.88], [-7.09, 5.62, 16.2], [-7.09, 3.83, 16.72], [-5.67, 6.77, 16.72], [-4.25, 7.92, 17.24], [-5.67, 6.3, 18.56], [-8.5, 4.51, 19.08], [-4.25, 7.45, 19.08], [-5.67, 8.6, 19.59], [-4.25, 7.0, 20.95], [-7.08, 5.23, 21.42], [-5.67, 8.15, 21.43], [-4.23, 9.31, 21.89], [-5.67, 7.77, 23.37], [-5.66, 5.95, 23.8], [-4.27, 9.02, 23.7], [-5.65, 10.09, 24.17], [-4.25, 2.82, 6.8], [-1.42, 6.91, 7.29], [-5.67, 3.79, 7.36], [-4.25, 5.09, 7.71], [-5.67, 3.54, 9.2], [-2.83, 7.63, 9.67], [-4.25, 4.71, 9.64], [-5.67, 5.85, 10.15], [-4.25, 4.25, 11.49], [-4.25, 2.47, 12.0], [-5.67, 5.41, 12.0], [-1.42, 6.56, 12.52], [-5.67, 4.94, 13.84], [-5.67, 3.15, 14.36], [-1.42, 6.09, 14.36], [-2.83, 7.24, 14.88], [-4.25, 5.62, 16.2], [-4.25, 3.83, 16.72], [-2.83, 6.77, 16.72], [-1.42, 7.92, 17.24], [-2.83, 6.3, 18.56], [-5.67, 4.51, 19.08], [-1.42, 7.45, 19.08], [-2.84, 8.6, 19.59], [-1.42, 7.0, 20.94], [-4.25, 5.22, 21.42], [-2.83, 8.14, 21.43], [-4.27, 3.43, 21.9], [-2.84, 7.77, 23.39], [-2.84, 5.96, 23.93], [-4.24, 3.12, 23.71], [-5.68, 4.13, 24.36], [-9.92, 8.7, 6.8], [-9.92, 6.91, 7.29], [-0.0, 3.79, 7.36], [1.42, 5.09, 7.71], [-0.0, 3.54, 9.2], [0.0, 1.75, 9.67], [1.42, 4.71, 9.64], [-0.0, 5.85, 10.15], [1.42, 4.25, 11.49], [-9.92, 8.35, 12.0], [0.0, 5.41, 12.0], [-9.92, 6.56, 12.52], [0.0, 4.94, 13.84], [-0.0, 3.15, 14.36], [-9.92, 6.09, 14.36], [-0.0, 1.36, 14.88], [1.42, 5.62, 16.2], [1.42, 3.83, 16.72], [0.0, 0.89, 16.72], [-9.92, 7.92, 17.24], [-0.0, 0.42, 18.56], [-0.0, 4.51, 19.08], [-9.92, 7.45, 19.08], [-0.0, 2.73, 19.6], [-9.92, 7.01, 20.95], [1.41, 5.22, 21.41], [0.0, 2.28, 21.44], [1.41, 3.45, 21.92], [-0.0, 1.89, 23.37], [0.0, 0.11, 23.85], [1.42, 3.18, 23.77], [-0.02, 4.13, 24.33], [-1.42, 2.82, 6.8], [-1.42, 1.03, 7.29], [-2.83, 3.79, 7.36], [-1.42, 5.09, 7.71], [-2.84, 3.54, 9.2], [-2.83, 1.75, 9.67], [-1.42, 4.71, 9.64], [-2.83, 5.85, 10.15], [-1.42, 4.25, 11.49], [-1.42, 2.47, 12.0], [-2.83, 5.41, 12.0], [1.42, 6.56, 12.52], [-2.83, 4.94, 13.84], [-2.83, 3.15, 14.36], [1.42, 6.09, 14.36], [0.0, 7.24, 14.88], [-1.42, 5.62, 16.2], [-1.42, 3.83, 16.72], [0.0, 6.77, 16.72], [-1.42, 2.04, 17.24], [-0.0, 6.3, 18.56], [-2.83, 4.51, 19.08], [-1.42, 1.57, 19.08], [-2.84, 2.72, 19.6], [-1.41, 1.12, 20.94], [-1.42, 5.22, 21.41], [-2.83, 2.26, 21.44], [-1.42, 3.44, 21.89], [-2.84, 1.87, 23.35], [-0.01, 5.97, 24.02], [-1.42, 3.18, 23.72], [-2.85, 4.13, 24.27], [-8.76, 5.98, 46.9], [0.57, 6.35, 46.96], [-9.6, 8.54, 46.95], [-1.68, 5.97, 45.21], [-0.26, 1.56, 45.2], [-0.98, 3.77, 43.56], [-8.03, 11.12, 43.56], [-8.76, 5.98, 41.89], [1.16, 4.51, 41.89], [0.45, 6.71, 40.27], [-9.47, 8.18, 40.27], [-1.68, 5.98, 38.58], [-0.26, 1.57, 38.58], [-0.97, 3.77, 36.96], [-8.05, 11.12, 36.96], [-3.09, 3.04, 35.27], [1.16, 4.51, 35.27], [0.45, 6.71, 33.65], [-9.47, 8.18, 33.65], [-1.68, 5.98, 31.97], [-0.26, 1.57, 31.97], [-0.95, 3.76, 30.33], [-8.12, 11.12, 30.35], [-3.04, 3.08, 28.54], [1.14, 4.45, 28.55], [0.04, 6.58, 26.87], [-9.01, 8.21, 26.97], [-0.14, 1.28, 26.53], [-3.09, 3.04, 46.9], [-5.1, 9.29, 46.96], [-3.93, 5.6, 46.95], [-7.35, 8.91, 45.21], [-5.93, 4.5, 45.2], [-6.65, 6.71, 43.56], [-2.37, 8.18, 43.56], [-3.09, 3.04, 41.89], [-4.51, 7.45, 41.89], [-5.22, 9.65, 40.27], [-3.8, 5.24, 40.27], [-7.34, 8.92, 38.58], [-5.93, 4.51, 38.58], [-6.64, 6.71, 36.96], [-2.38, 8.18, 36.96], [-8.76, 5.98, 35.27], [-4.51, 7.45, 35.27], [-5.22, 9.65, 33.65], [-3.8, 5.24, 33.65], [-7.34, 8.92, 31.97], [-5.93, 4.51, 31.97], [-6.66, 6.69, 30.41], [-2.27, 8.23, 30.38], [-8.78, 5.93, 28.71], [-4.47, 7.46, 28.85], [-5.57, 9.44, 27.19], [-3.41, 5.54, 27.07], [-5.91, 4.55, 26.62]], "relaxed_positions_A": [[-7.09, 8.7, 6.8], [-7.09, 6.91, 7.29], [-8.5, 9.67, 7.36], [-7.09, 10.97, 7.71], [-8.5, 9.42, 9.2], [-8.5, 7.63, 9.67], [-7.09, 10.59, 9.64], [-8.5, 11.73, 10.15], [-7.09, 10.14, 11.49], [-7.09, 8.35, 12.0], [-8.5, 11.29, 12.0], [-7.09, 6.56, 12.52], [-8.5, 10.82, 13.84], [-8.5, 9.03, 14.36], [-7.09, 6.09, 14.36], [-8.5, 7.24, 14.88], [-9.92, 5.62, 16.2], [-7.09, 9.71, 16.72], [-8.5, 6.77, 16.72], [-7.09, 7.92, 17.24], [-8.5, 6.3, 18.56], [-8.5, 10.4, 19.08], [-7.09, 7.45, 19.08], [-8.5, 8.61, 19.59], [-7.09, 7.0, 20.94], [-9.91, 5.23, 21.39], [-8.51, 8.16, 21.44], [-7.08, 9.32, 21.87], [-8.49, 7.8, 23.35], [-8.48, 5.98, 23.75], [-7.09, 9.08, 23.71], [-8.49, 10.07, 24.26], [-4.25, 8.7, 6.8], [-4.25, 6.91, 7.29], [-5.67, 9.67, 7.36], [-7.09, 5.09, 7.71], [-5.67, 9.42, 9.2], [-5.67, 7.63, 9.67], [-7.09, 4.71, 9.64], [-8.5, 5.85, 10.15], [-7.09, 4.25, 11.49], [-4.25, 8.35, 12.0], [-8.5, 5.41, 12.0], [-4.25, 6.56, 12.52], [-8.5, 4.94, 13.84], [-5.67, 9.03, 14.36], [-4.25, 6.09, 14.36], [-5.67, 7.24, 14.88], [-7.09, 5.62, 16.2], [-7.09, 3.83, 16.72], [-5.67, 6.77, 16.72], [-4.25, 7.92, 17.24], [-5.67, 6.3, 18.56], [-8.5, 4.51, 19.08], [-4.25, 7.45, 19.08], [-5.67, 8.61, 19.59], [-4.26, 7.0, 20.94], [-7.08, 5.22, 21.41], [-5.67, 8.15, 21.43], [-4.23, 9.3, 21.89], [-5.67, 7.76, 23.37], [-5.66, 5.93, 23.79], [-4.27, 9.01, 23.7], [-5.65, 10.08, 24.15], [-4.25, 2.82, 6.8], [-1.42, 6.91, 7.29], [-5.67, 3.79, 7.36], [-4.25, 5.09, 7.71], [-5.67, 3.54, 9.2], [-2.83, 7.63, 9.67], [-4.25, 4.71, 9.64], [-5.67, 5.85, 10.15], [-4.25, 4.25, 11.49], [-4.25, 2.47, 12.0], [-5.67, 5.41, 12.0], [-1.42, 6.56, 12.52], [-5.67, 4.94, 13.84], [-5.67, 3.15, 14.36], [-1.42, 6.09, 14.36], [-2.83, 7.24, 14.88], [-4.25, 5.62, 16.2], [-4.25, 3.83, 16.72], [-2.83, 6.77, 16.72], [-1.42, 7.92, 17.24], [-2.83, 6.3, 18.56], [-5.67, 4.51, 19.08], [-1.42, 7.45, 19.08], [-2.84, 8.6, 19.59], [-1.42, 7.0, 20.93], [-4.25, 5.21, 21.42], [-2.83, 8.13, 21.44], [-4.27, 3.43, 21.9], [-2.84, 7.75, 23.38], [-2.85, 5.93, 23.88], [-4.23, 3.1, 23.71], [-5.67, 4.11, 24.34], [-9.92, 8.7, 6.8], [-9.92, 6.91, 7.29], [-0.0, 3.79, 7.36], [1.42, 5.09, 7.71], [-0.0, 3.54, 9.2], [0.0, 1.75, 9.67], [1.42, 4.71, 9.64], [-0.0, 5.85, 10.15], [1.42, 4.25, 11.49], [-9.92, 8.35, 12.0], [0.0, 5.41, 12.0], [-9.92, 6.56, 12.52], [0.0, 4.94, 13.84], [0.0, 3.15, 14.36], [-9.92, 6.09, 14.36], [0.0, 1.36, 14.88], [1.42, 5.62, 16.2], [1.42, 3.83, 16.72], [0.0, 0.89, 16.72], [-9.92, 7.92, 17.24], [0.0, 0.42, 18.56], [0.0, 4.51, 19.08], [-9.92, 7.45, 19.08], [0.0, 2.73, 19.59], [-9.92, 7.01, 20.94], [1.4, 5.22, 21.42], [0.0, 2.27, 21.44], [1.41, 3.44, 21.92], [-0.01, 1.87, 23.35], [-0.01, 0.09, 23.83], [1.42, 3.16, 23.77], [-0.02, 4.1, 24.33], [-1.42, 2.82, 6.8], [-1.42, 1.03, 7.29], [-2.83, 3.79, 7.36], [-1.42, 5.09, 7.71], [-2.84, 3.54, 9.2], [-2.83, 1.75, 9.67], [-1.42, 4.71, 9.64], [-2.83, 5.85, 10.15], [-1.42, 4.25, 11.49], [-1.42, 2.47, 12.0], [-2.83, 5.41, 12.0], [1.42, 6.56, 12.52], [-2.83, 4.94, 13.84], [-2.83, 3.15, 14.36], [1.42, 6.09, 14.36], [0.0, 7.24, 14.88], [-1.42, 5.62, 16.2], [-1.42, 3.83, 16.72], [0.0, 6.77, 16.72], [-1.42, 2.04, 17.24], [0.0, 6.3, 18.56], [-2.83, 4.51, 19.08], [-1.42, 1.57, 19.08], [-2.84, 2.72, 19.59], [-1.41, 1.12, 20.93], [-1.42, 5.22, 21.42], [-2.83, 2.25, 21.44], [-1.42, 3.43, 21.89], [-2.84, 1.85, 23.32], [-0.02, 5.93, 23.93], [-1.43, 3.15, 23.71], [-2.85, 4.1, 24.27], [-8.74, 5.98, 46.94], [0.59, 6.36, 47.0], [-9.58, 8.54, 46.99], [-1.66, 5.98, 45.25], [-0.24, 1.57, 45.24], [-0.96, 3.77, 43.6], [-8.01, 11.13, 43.6], [-8.74, 5.98, 41.92], [1.18, 4.51, 41.92], [0.47, 6.72, 40.3], [-9.45, 8.19, 40.3], [-1.65, 5.98, 38.62], [-0.24, 1.57, 38.62], [-0.95, 3.78, 36.99], [-8.03, 11.13, 36.99], [-3.07, 3.04, 35.31], [1.18, 4.51, 35.31], [0.47, 6.72, 33.69], [-9.45, 8.19, 33.69], [-1.65, 5.98, 32.0], [-0.24, 1.57, 32.0], [-0.93, 3.76, 30.34], [-8.11, 11.11, 30.36], [-3.04, 3.08, 28.59], [1.15, 4.45, 28.56], [0.02, 6.6, 26.85], [-9.02, 8.17, 26.94], [-0.16, 1.26, 26.56], [-3.07, 3.04, 46.94], [-5.07, 9.3, 47.0], [-3.91, 5.6, 46.99], [-7.32, 8.92, 45.25], [-5.91, 4.51, 45.24], [-6.63, 6.71, 43.6], [-2.34, 8.19, 43.6], [-3.07, 3.04, 41.92], [-4.49, 7.45, 41.92], [-5.2, 9.66, 40.3], [-3.78, 5.25, 40.3], [-7.32, 8.92, 38.62], [-5.91, 4.51, 38.62], [-6.61, 6.72, 36.99], [-2.36, 8.19, 36.99], [-8.74, 5.98, 35.31], [-4.49, 7.45, 35.31], [-5.2, 9.66, 33.69], [-3.78, 5.25, 33.69], [-7.32, 8.92, 32.0], [-5.91, 4.51, 32.0], [-6.65, 6.69, 30.44], [-2.25, 8.24, 30.42], [-8.75, 5.9, 28.74], [-4.45, 7.45, 28.9], [-5.54, 9.41, 27.17], [-3.41, 5.55, 27.07], [-5.92, 4.6, 26.61]], "largest_force_eV_per_A": 0.039}, "notes_on_the_results": {"warnings": ["InSb's bare levels, and so the dipole, are those of its partly filled plane, and may be far from a real surface's. So may the line-up, where the crystals hardly bond.", "r²SCAN inverts InSb's bands, at least with spin–orbit coupling, so its shifts are those of its p and s levels at Γ, which were told apart once beforehand. Its edges are less sure for that.", "The joined cell has rearranged, moving an atom of In in InSb by 1.2 Å, and another search could end elsewhere.", "Alone, the slab of InSb has rearranged, moving an atom of In by 1.4 Å, much as in the joined cell. Its bare levels are that slab's, and the work is measured against it."]}, "run_times": ["structure search with the learned potential PET-MAD and D3 (216 atoms): 550 s on 16 vCPUs (AMD EPYC).", "r²SCAN+rVV10 potentials and edges of a bulk crystal in our DFT code, 2 runs (2 to 4 atoms): 5 s each on 16 vCPUs (AMD EPYC).", "HSE06 band edges of a bulk crystal in our DFT code, 2 runs (2 to 4 atoms): 6 s each on 16 vCPUs (AMD EPYC).", "r²SCAN+rVV10 relaxation of a slab in our DFT code, 5 runs (56 to 216 atoms): 71 to 1,995 s each on 16 vCPUs (AMD EPYC).", "r²SCAN+rVV10 single point of a slab in our DFT code, 5 runs (56 to 216 atoms): 42 to 505 s each on 16 vCPUs (AMD EPYC, Intel Xeon)."]}